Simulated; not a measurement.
{"material": "I4/mcm BaTe₂(101) on P6₃/mmc MnTe(10-10)", "family": "junctions of semiconductors and insulators", "design": {"substrate": "MnTe", "film": "BaTe2", "fit": 1}, "method": "One abrupt interface between two stoichiometric slabs in vacuum, at 0 K, with the film strained to the substrate. Indices are on the axes of each space group's standard setting. Each crystal was relaxed beforehand in r²SCAN+rVV10 in VASP. The learned potential PET-MAD ranked its faces and endings, and with D3 chose the arrangement, and but for magnetic metals and some other magnets set the film's thinning and inner displacements and each slab's far face, which DFT holds as they are. r²SCAN+rVV10 in our DFT code (PAW, 480 eV, dipole correction) relaxed up to 6 Å on each side of the interface, and the same atoms of each slab alone, for up to three pairs of endings. The values are those of the pair with the highest work of separation less the cost of its two cuts, which is the potential's less what the bare slabs gain in DFT. Band edges are those of the unstrained bulk crystals in HSE06, plus any spin–orbit shift from r²SCAN in VASP, lined up by the atoms' potentials in each slab's middle, and followed to the interface along any field there.", "check_against_measurements": {"summary": "The valence offsets were compared with published measurements on 103 pairs, whatever face was measured, and the conduction offsets on 40, many of them derived from measured gaps. They were 0.91 and 0.93 eV off (root mean square). Half of the valence offsets were within 0.38 eV, but 19 missed by over 1 eV, and the worst by 3.9 eV. Sorted afterwards, those with a face that is said to be made neutral by a partly filled plane, or with a warning of a field, did no better than predicting no change, and those with a gap of over 6 eV were about 1.2 eV off. The work and the dipole are unchecked. About a fifth of the library was added after this comparison: most of its magnets, ordered alloys and semimetals, every crystal of over 24 atoms, and those with Pr, Nd or a noble gas.", "properties": {"valence offset": {"bar": "missed, with a mean error in a change of 0.92 eV, against a bar of 0.35 and 1.76 for predicting no change", "least_change_taken_as_resolved": "0.95 eV"}, "conduction offset": {"bar": "missed, with a mean error in a change of 0.70 eV, against a bar of 0.35 and 1.42 for predicting no change", "least_change_taken_as_resolved": "0.95 eV"}}}, "warnings": ["HSE06 can miss a magnet's gap by over 1 eV. It makes those of iron(III)'s and chromium(III)'s oxides too wide, and those of manganese(II)'s compounds too narrow.", "Nothing tests how far the two crystals would react in time, or whether this interface could be grown. Other faces, endings or oxygen contents can give very different values."], "caution": "Some of these results are doubtful; see the notes after them.", "substrate": {"formula": "MnTe", "space_group": "P6_3/mmc", "lattice_lengths_A": [4.113, 4.113, 6.571], "face": "(10-10)", "cells_in_the_ending": 1, "outer_planes_before_relaxing": "Te, Mn₂ at 1.2 Å, Te at 2.4 Å", "on_the_relaxed_bare_face": "each element's outermost atom lies at a depth of 0.0 Å for Te and 1.3 Å for Mn", "space_group_note": "The group is that without the spins. The cell was relaxed in a magnetic order of lower symmetry.", "hse06_gap_eV": 1.07, "r2scan_rvv10_gap_without_spin_orbit_coupling_eV": 0.75, "spin_orbit_coupling_included": true, "bare_ionisation_energy_eV": 5.25, "bare_electron_affinity_eV": 4.18}, "film": {"formula": "BaTe2", "space_group": "I4/mcm", "lattice_lengths_A": [7.206, 7.206, 8.941], "face": "(101)", "cells_in_the_ending": 1, "outer_planes_before_relaxing": "Te, Ba at 0.6 Å, Te at 1.3 Å, Te at 2.8 Å", "on_the_relaxed_bare_face": "each element's outermost atom lies at a depth of 0.0 Å for Te and 0.7 Å for Ba", "note": "The lattice lengths are the unstrained crystal's, and the bare levels the strained film's.", "hse06_gap_eV": 1.08, "r2scan_rvv10_gap_without_spin_orbit_coupling_eV": 0.75, "spin_orbit_coupling_included": true, "bare_ionisation_energy_eV": 4.5, "bare_electron_affinity_eV": 3.42}, "fit": "2 cells of BaTe₂(101) on 3 of MnTe(10-10), with [11-1] along [0001], in 81.1 Å² and 132 atoms; the film is strained by +3.1% and −5.0% in the plane and +1.7% along its normal", "values": {"valence_offset_eV": -0.14, "conduction_offset_eV": -0.13, "work_of_separation_J_per_m2": 0.61, "shortest_distance_across_A": 2.78, "interface_dipole_eV": -0.89, "alignment": "between types I and II, as the two conduction edges are nearly level"}, "standard_errors": {}, "definitions": {"valence_offset_eV": "The film's valence edge less the substrate's.", "conduction_offset_eV": "The film's conduction edge less the substrate's.", "work_of_separation_J_per_m2": "The energy to part the interface into two relaxed slabs, with the film still strained.", "shortest_distance_across_A": "The shortest distance between an atom of the substrate and one of the film.", "interface_dipole_eV": "How far joining raises the film's levels against the substrate's, from where a common vacuum level puts them."}, "search": ["the learned potential PET-MAD, with D3's dispersion, relaxed 32 placings, and has a work of separation of 0.57 J/m² for this one", "MnTe ends, before relaxing and in one cell of its face, in Te, Mn₂ at 1.2 Å, Te at 2.4 Å", "BaTe₂ ends, before relaxing and in one cell of its face, in Te, Ba at 0.6 Å, Te at 1.3 Å, Te at 2.8 Å", "the potential has no spin, and was given Mg in place of Mn"], "other_endings": [], "bonding": "shortest distance across 2.78 Å (Te–Mn, the film's atom first); contacts within 1.17 times their covalent radii and 0.7 Å of both atoms' shortest: Te–Mn 3.7 per nm² at 2.78–2.98 Å, Te–Te 1.2 per nm² at 3.03 Å, Ba–Te 2.5 per nm² at 3.32–3.87 Å", "magnetism": ["bulk MnTe is antiferromagnetic, with 4.3 µB on Mn, which came lowest from 6 collinear starts in VASP's r²SCAN before it was relaxed, by 33 meV for each magnetic atom; longer and non-collinear orders weren't tried, and the real crystal's may differ", "in our DFT code's spheres, which differ from VASP's, its magnetic atoms nearest the interface have 4.2 to 4.4 µB on Mn, against 4.3 µB on Mn at the bare face; inside the slab they have 4.4 µB on Mn", "MnTe's cells are counted as magnetic ones, and its slab's moments needn't cancel", "MnTe's spin–orbit shifts are for one arbitrary direction of its spins", "with spins started as in the bulk, the joined cell has 0.0 µB, and its parts 0.0"], "moments_of_the_structures_atoms_bohr_magnetons": [0.0, 4.4, -4.4, -0.0, 0.0, 4.38, -4.39, -0.0, 0.0, 4.35, -4.35, 0.0, 0.0, 4.35, -4.35, 0.0, 0.0, 4.35, -4.35, 0.0, -0.0, 4.38, -4.38, -0.0, -0.0, 4.32, -4.36, 0.01, 0.0, 4.4, -4.4, -0.0, 0.0, 4.38, -4.39, -0.0, 0.0, 4.35, -4.35, 0.0, 0.0, 4.35, -4.35, 0.0, 0.0, 4.35, -4.35, 0.0, 0.0, 4.35, -4.34, 0.0, 0.01, 4.34, -4.37, -0.0, 0.0, 4.4, -4.4, -0.0, 0.0, 4.38, -4.39, -0.0, 0.0, 4.35, -4.35, -0.0, 0.0, 4.35, -4.35, 0.0, -0.0, 4.35, -4.35, 0.0, 0.0, 4.35, -4.34, 0.0, -0.0, 4.24, -4.31, -0.02, -0.16, -0.0, 0.09, 0.08, 0.01, 0.0, -0.0, -0.0, -0.0, -0.0, -0.0, -0.0, -0.0, -0.0, -0.0, -0.0, -0.0, 0.0, -0.0, 0.0, -0.01, 0.02, -0.0, 0.02, 0.16, 0.0, -0.09, -0.08, -0.01, -0.0, 0.0, 0.0, 0.0, 0.0, 0.0, 0.0, 0.0, 0.0, -0.0, 0.0, 0.0, -0.0, -0.0, -0.0, 0.0, 0.0, 0.01, -0.0], "structure": {"cell_A": [[0.0, 6.571, 0.0], [-12.338, 0.0, 0.0], [0.0, 0.0, 61.44]], "symbols": "Te Mn Mn Te Te Mn Mn Te Te Mn Mn Te Te Mn Mn Te Te Mn Mn Te Te Mn Mn Te Te Mn Mn Te Te Mn Mn Te Te Mn Mn Te Te Mn Mn Te Te Mn Mn Te Te Mn Mn Te Te Mn Mn Te Te Mn Mn Te Te Mn Mn Te Te Mn Mn Te Te Mn Mn Te Te Mn Mn Te Te Mn Mn Te Te Mn Mn Te Te Mn Mn Te Te Ba Te Te Ba Te Te Ba Te Te Ba Te Te Ba Te Te Ba Te Te Ba Te Te Ba Te Te Ba Te Te Ba Te Te Ba Te Te Ba Te Te Ba Te Te Ba Te Te Ba Te Te Ba Te", "substrate_atoms": 84, "positions_from_the_learned_potential_A": [[-6.16, 1.65, 6.94], [-8.22, 0.16, 8.34], [-8.22, 3.13, 8.34], [-6.17, 4.93, 9.41], [-8.23, 1.64, 10.81], [-6.17, 6.56, 11.97], [-6.17, 3.3, 11.96], [-4.11, 4.93, 13.21], [-6.17, 1.64, 14.4], [-8.23, 0.0, 15.59], [-8.23, 3.29, 15.59], [-6.17, 4.93, 16.77], [-8.23, 1.64, 17.96], [-6.17, 0.0, 19.15], [-6.17, 3.29, 19.15], [-4.11, 4.93, 20.34], [-6.17, 1.64, 21.52], [-8.23, 0.0, 22.71], [-8.23, 3.29, 22.71], [-6.17, 4.93, 23.9], [-8.23, 1.64, 25.09], [-6.15, 6.56, 26.38], [-6.13, 3.29, 26.38], [-4.08, 4.95, 27.62], [-6.14, 1.65, 28.82], [-8.17, 6.49, 29.87], [-8.17, 3.28, 30.1], [-6.17, 4.99, 31.15], [-2.05, 1.65, 6.94], [-4.11, 0.16, 8.34], [-4.11, 3.13, 8.34], [-2.05, 4.93, 9.41], [-4.11, 1.64, 10.81], [-2.06, 6.56, 11.97], [-2.06, 3.3, 11.96], [-0.0, 4.93, 13.21], [-2.06, 1.64, 14.4], [-4.11, 0.0, 15.59], [-4.11, 3.29, 15.59], [-2.06, 4.93, 16.77], [-4.11, 1.64, 17.96], [-2.06, 0.0, 19.15], [-2.06, 3.29, 19.15], [-0.0, 4.93, 20.34], [-2.06, 1.64, 21.52], [-4.11, 0.0, 22.71], [-4.11, 3.29, 22.71], [-2.06, 4.93, 23.9], [-4.11, 1.64, 25.09], [-2.11, 0.03, 26.33], [-2.12, 3.32, 26.29], [-12.31, 4.93, 27.42], [-2.08, 1.81, 28.79], [-3.97, 6.54, 30.12], [-4.06, 3.24, 30.39], [-1.76, 5.06, 31.38], [-10.27, 1.65, 6.94], [-12.33, 0.16, 8.34], [-12.33, 3.13, 8.34], [-10.28, 4.93, 9.41], [-0.0, 1.64, 10.81], [-10.28, 6.56, 11.97], [-10.28, 3.3, 11.96], [-8.23, 4.93, 13.21], [-10.28, 1.64, 14.4], [-12.34, 0.0, 15.59], [-12.34, 3.29, 15.59], [-10.28, 4.93, 16.77], [-12.34, 1.64, 17.96], [-10.28, 0.0, 19.15], [-10.28, 3.29, 19.15], [-8.23, 4.93, 20.34], [-10.28, 1.64, 21.52], [-12.34, 0.0, 22.71], [-12.34, 3.29, 22.71], [-10.28, 4.93, 23.9], [-12.34, 1.64, 25.09], [-10.24, 0.01, 26.3], [-10.26, 3.26, 26.28], [-8.26, 4.88, 27.54], [-10.31, 1.63, 28.92], [-0.19, 6.56, 29.65], [-12.28, 3.51, 29.89], [-10.2, 5.05, 31.41], [-12.14, 2.49, 54.5], [-10.78, 5.88, 53.82], [-7.98, 3.65, 53.56], [-9.02, 1.65, 51.67], [-6.5, 5.64, 51.1], [-11.76, 5.59, 50.38], [-9.39, 5.47, 48.88], [-8.38, 2.11, 48.21], [-11.9, 2.91, 47.64], [-6.79, 4.24, 45.96], [-10.3, 5.04, 45.39], [-9.29, 1.69, 44.71], [-6.96, 1.58, 43.18], [-12.12, 1.52, 42.5], [-9.47, 5.6, 41.93], [-10.53, 3.64, 40.25], [-7.87, 1.16, 39.68], [-6.86, 4.38, 39.01], [-10.75, 0.93, 37.42], [-9.74, 4.16, 36.77], [-7.07, 1.5, 36.26], [-8.37, 6.53, 34.34], [-12.04, 0.44, 33.91], [-9.25, 2.54, 32.87], [-5.97, 5.77, 54.5], [-4.61, 2.6, 53.82], [-1.81, 0.37, 53.56], [-2.85, 4.93, 51.67], [-0.33, 2.36, 51.1], [-5.59, 2.31, 50.38], [-3.22, 2.18, 48.88], [-2.21, 5.4, 48.21], [-5.74, 6.2, 47.64], [-0.62, 0.95, 45.96], [-4.13, 1.75, 45.39], [-3.12, 4.98, 44.71], [-0.79, 4.87, 43.18], [-5.95, 4.8, 42.5], [-3.31, 2.31, 41.93], [-4.36, 0.36, 40.25], [-1.7, 4.44, 39.68], [-0.69, 1.09, 39.01], [-4.52, 4.13, 37.51], [-3.47, 0.79, 36.85], [-0.85, 4.77, 36.2], [-2.22, 2.88, 34.44], [-5.72, 3.92, 34.22], [-4.19, 1.38, 32.58]], "relaxed_positions_A": [[-6.16, 1.65, 6.94], [-8.22, 0.16, 8.34], [-8.22, 3.13, 8.34], [-6.17, 4.93, 9.41], [-8.23, 1.64, 10.81], [-6.17, 6.56, 11.97], [-6.17, 3.3, 11.96], [-4.11, 4.93, 13.21], [-6.17, 1.64, 14.4], [-8.23, 0.0, 15.59], [-8.23, 3.29, 15.59], [-6.17, 4.93, 16.77], [-8.23, 1.64, 17.96], [-6.17, 0.0, 19.15], [-6.17, 3.29, 19.15], [-4.11, 4.93, 20.34], [-6.17, 1.64, 21.52], [-8.23, 0.0, 22.71], [-8.23, 3.29, 22.71], [-6.17, 4.93, 23.9], [-8.23, 1.64, 25.09], [-6.15, 6.56, 26.36], [-6.13, 3.29, 26.39], [-4.08, 4.96, 27.56], [-6.17, 1.64, 28.77], [-8.18, 6.44, 29.78], [-8.18, 3.25, 30.06], [-6.18, 4.96, 31.0], [-2.05, 1.65, 6.94], [-4.11, 0.16, 8.34], [-4.11, 3.13, 8.34], [-2.05, 4.93, 9.41], [-4.11, 1.64, 10.81], [-2.06, 6.56, 11.97], [-2.06, 3.3, 11.96], [0.0, 4.93, 13.21], [-2.06, 1.64, 14.4], [-4.11, 0.0, 15.59], [-4.11, 3.29, 15.59], [-2.06, 4.93, 16.77], [-4.11, 1.64, 17.96], [-2.06, 0.0, 19.15], [-2.06, 3.29, 19.15], [0.0, 4.93, 20.34], [-2.06, 1.64, 21.52], [-4.11, 0.0, 22.71], [-4.11, 3.29, 22.71], [-2.06, 4.93, 23.9], [-4.11, 1.64, 25.09], [-2.12, 0.03, 26.3], [-2.12, 3.31, 26.29], [-12.31, 4.94, 27.37], [-2.06, 1.78, 28.75], [-3.98, 6.51, 30.06], [-4.08, 3.2, 30.3], [-1.74, 5.05, 31.23], [-10.27, 1.65, 6.94], [-12.33, 0.16, 8.34], [-12.33, 3.13, 8.34], [-10.28, 4.93, 9.41], [-0.0, 1.64, 10.81], [-10.28, 6.56, 11.97], [-10.28, 3.3, 11.96], [-8.23, 4.93, 13.21], [-10.28, 1.64, 14.4], [-12.34, 0.0, 15.59], [-12.34, 3.29, 15.59], [-10.28, 4.93, 16.77], [-12.34, 1.64, 17.96], [-10.28, 0.0, 19.15], [-10.28, 3.29, 19.15], [-8.23, 4.93, 20.34], [-10.28, 1.64, 21.52], [-12.34, 0.0, 22.71], [-12.34, 3.29, 22.71], [-10.28, 4.93, 23.9], [-12.34, 1.64, 25.09], [-10.24, 0.02, 26.26], [-10.27, 3.24, 26.26], [-8.27, 4.87, 27.48], [-10.33, 1.61, 28.88], [-0.16, 6.54, 29.59], [-12.29, 3.54, 29.77], [-10.19, 5.03, 31.28], [-12.14, 2.51, 54.46], [-10.78, 5.91, 53.78], [-7.98, 3.68, 53.52], [-9.03, 1.67, 51.63], [-6.51, 5.67, 51.06], [-11.76, 5.62, 50.34], [-9.4, 5.49, 48.85], [-8.39, 2.14, 48.17], [-11.91, 2.94, 47.6], [-6.79, 4.27, 45.92], [-10.31, 5.07, 45.35], [-9.3, 1.72, 44.67], [-6.97, 1.61, 43.14], [-12.13, 1.54, 42.47], [-9.48, 5.63, 41.89], [-10.53, 3.67, 40.21], [-7.88, 1.18, 39.64], [-6.87, 4.41, 38.97], [-10.75, 0.94, 37.38], [-9.71, 4.17, 36.73], [-7.05, 1.49, 36.23], [-8.35, 6.51, 34.3], [-12.04, 0.5, 33.82], [-9.2, 2.59, 32.77], [-5.97, 5.8, 54.46], [-4.61, 2.62, 53.78], [-1.81, 0.39, 53.52], [-2.86, 4.96, 51.63], [-0.34, 2.38, 51.06], [-5.59, 2.33, 50.34], [-3.23, 2.2, 48.85], [-2.22, 5.42, 48.17], [-5.74, 6.22, 47.6], [-0.62, 0.98, 45.92], [-4.14, 1.78, 45.35], [-3.13, 5.0, 44.67], [-0.8, 4.89, 43.14], [-5.96, 4.83, 42.47], [-3.31, 2.34, 41.89], [-4.36, 0.38, 40.21], [-1.71, 4.47, 39.64], [-0.7, 1.12, 38.97], [-4.53, 4.13, 37.47], [-3.47, 0.8, 36.8], [-0.83, 4.79, 36.18], [-2.22, 2.94, 34.41], [-5.73, 3.91, 34.13], [-4.18, 1.4, 32.42]], "largest_force_eV_per_A": 0.057}, "notes_on_the_results": {"warnings": ["The slab of BaTe₂ carries a field, by which its levels are put 0.21 eV lower at the interface than in its middle. The values are less sure for that.", "Alone, the slab of BaTe₂ has states deep in its gap, as a face that isn't fully reconstructed does. Its bare levels, the dipole and the work may therefore be far from a real surface's, and so may the line-up where the crystals hardly bond.", "The joined cell has next to no gap in r²SCAN, so the offsets depend on how the states there are filled.", "The joined cell has rearranged, moving an atom of Te in BaTe₂ by 1.9 Å, and another search could end elsewhere."]}, "run_times": ["structure search with the learned potential PET-MAD and D3 (132 atoms): 212 s on 16 vCPUs (Intel Xeon).", "r²SCAN+rVV10 potentials and edges of a bulk crystal in our DFT code, 2 runs (4 to 6 atoms): 6 to 13 s each on 16 vCPUs (AMD EPYC, Intel Xeon).", "HSE06 band edges of a bulk crystal in our DFT code, 2 runs (4 to 6 atoms): 14 to 25 s each on 16 vCPUs (AMD EPYC).", "r²SCAN+rVV10 relaxation of a slab in our DFT code (132 atoms): 1,526 s on 60 vCPUs (Intel Xeon).", "r²SCAN+rVV10 single point of a slab in our DFT code (132 atoms): 433 s on 60 vCPUs (Intel Xeon).", "r²SCAN+rVV10 relaxation of a slab in our DFT code, 2 runs (48 to 84 atoms): 209 to 1,071 s each on 16 vCPUs (AMD EPYC, Intel Xeon).", "r²SCAN+rVV10 single point of a slab in our DFT code, 2 runs (48 to 84 atoms): 50 to 185 s each on 16 vCPUs (AMD EPYC)."]}